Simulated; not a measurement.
{"series": "Adsorption of the disubstituted silanes, SiH2X2, on hydroxylated β-Ga₂O₃(010), with 5.8 terminal OH and 5.8 bridging OH per nm²", "what_changes": "the group X", "about": "These values are gathered from the members' own records, and the series may have further members that aren't given here. A pair of members is compared in the methods that have both. The methods disagree on it if two put it in opposite orders, each by more than any stated margin, and it's otherwise too close to tell if one is within that margin. Signs are counted likewise. A percentage is null where the mean size is within the margin. Agreement between methods doesn't show that they're right.", "quantities": [{"quantity": "adsorption energy, in eV", "methods_and_checks": ["Plane-wave PAW DFT, with one adsorbate in a periodic slab's cell. A learned potential proposed the poses, r²SCAN+rVV10 relaxed the best, and the other functionals took its lowest structure, which they relaxed again on metals and left as it was elsewhere, so another form may be lower in them. Each value is for the lowest structure found in which the adsorbate stays whole, counted from the clean slab and the free adsorbate, and is negative for binding. A member that reacted in every start, or in effect in its lowest structure, is missing. Reactions weren't searched for and no barrier was calculated, so a member with no remark on a lower product may be only metastable too. Members can also differ in their cell, as each one's coverage shows, and unlike surfaces in their slab's thickness and in how fully they're ended."], "members": [{"member": "SiH2Cl2", "note": "0.7 per nm²; Si bonded to the surface's O at 1.77 Å, hydrogen-bonded, with 2 O–H bonds of the slab opened; counted from a metastable form of the clean slab; the search also met a lower product of a reaction, at -1.74 eV in r²SCAN+rVV10; its class is unchecked against measurements", "r²SCAN+rVV10": -1.03, "rev-vdW-DF2": -0.72, "RPBE-D3": -0.48, "HSE06-D3": -1.09, "ωB97M-V": -0.89}, {"member": "SiH2I2", "note": "0.7 per nm²; Si bonded to the surface's O at 1.75 Å, hydrogen-bonded, with 2 O–H bonds of the slab opened; counted from a metastable form of the clean slab; the search also met a lower product of a reaction, at -2.05 eV in r²SCAN+rVV10; its class is unchecked against measurements", "r²SCAN+rVV10": -0.81, "rev-vdW-DF2": -0.52, "RPBE-D3": -0.3, "HSE06-D3": -1.04, "ωB97M-V": -0.69}, {"member": "SiH2(NEt2)2", "note": "0.5 per nm²; H partly bonded to the surface's Ga at 2.22 Å, hydrogen-bonded; counted from a metastable form of the clean slab; the search also met a lower product of a reaction, at -1.42 eV in r²SCAN+rVV10; its class is unchecked against measurements", "r²SCAN+rVV10": -1.16, "rev-vdW-DF2": -0.88, "RPBE-D3": -0.94, "HSE06-D3": -1.08, "ωB97M-V": -1.17}, {"member": "SiH2(NHtBu)2", "note": "0.5 per nm²; hydrogen-bonded; counted from a metastable form of the clean slab; its class is unchecked against measurements", "r²SCAN+rVV10": -1.17, "rev-vdW-DF2": -0.95, "RPBE-D3": -1.02, "HSE06-D3": -1.17, "ωB97M-V": -1.18}], "agreement": {"margin": 0.05, "all methods": {"on_each_member's_sign": {"agree": 4, "disagree": 0}, "on_each_pair's_order": {"agree": 2, "disagree": 0, "too_close_to_tell": 4}}, "rev-vdW-DF2 against r²SCAN+rVV10": {"on_each_member's_sign": {"agree": 4, "disagree": 0}, "on_each_pair's_order": {"agree": 5, "disagree": 0, "too_close_to_tell": 1}, "mean_difference": 0.275, "mean_absolute_difference_as_percent_of_the_mean_size": 26.4, "mean_absolute_difference_in_changes_between_members_as_percent_of_their_mean_size": 23.1}, "RPBE-D3 against r²SCAN+rVV10": {"on_each_member's_sign": {"agree": 4, "disagree": 0}, "on_each_pair's_order": {"agree": 5, "disagree": 0, "too_close_to_tell": 1}, "mean_difference": 0.357, "mean_absolute_difference_as_percent_of_the_mean_size": 34.3, "mean_absolute_difference_in_changes_between_members_as_percent_of_their_mean_size": 123.1}, "HSE06-D3 against r²SCAN+rVV10": {"on_each_member's_sign": {"agree": 4, "disagree": 0}, "on_each_pair's_order": {"agree": 2, "disagree": 0, "too_close_to_tell": 4}, "mean_difference": -0.0525, "mean_absolute_difference_as_percent_of_the_mean_size": 8.9, "mean_absolute_difference_in_changes_between_members_as_percent_of_their_mean_size": 81.8}, "ωB97M-V against r²SCAN+rVV10": {"on_each_member's_sign": {"agree": 4, "disagree": 0}, "on_each_pair's_order": {"agree": 5, "disagree": 0, "too_close_to_tell": 1}, "mean_difference": 0.06, "mean_absolute_difference_as_percent_of_the_mean_size": 6.7, "mean_absolute_difference_in_changes_between_members_as_percent_of_their_mean_size": 47.9}}}]}